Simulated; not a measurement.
{"formula": "Sr2Zn15In2", "space_group": "R-3m", "property": "plasma frequency and Fermi velocity", "method": {"name": "r²SCAN", "program": "The DFT code and BoltzTraP2 26.3.1", "known_error": "In our tests on 28 metals, its plasma frequencies missed the measured ones by 13% in the median and were mostly too high, most of all in the magnets Fe and FeSn, at 1.7 and 2.6 times the measured."}, "notes": ["BoltzTraP2 interpolated the bands from 1353 irreducible k-points. The sums over the Fermi surface are at 300 K, without spin–orbit coupling. The plasma frequency is Drude's, unscreened. All electrons are taken to have one mean free path λ, which isn't calculated. Correlations that make electrons heavier are left out."], "values": {"plasma_frequency_eV": 4.22, "rms_fermi_velocity_1e5_m_per_s": 7.47, "resistivity_times_mean_free_path_1e-16_ohm_m2": 22.0, "lowest_plasma_frequency_eV": 4.1, "highest_plasma_frequency_eV": 4.28, "resistivity_times_mean_free_path_along_best_axis_1e-16_ohm_m2": 21.2, "resistivity_times_mean_free_path_along_worst_axis_1e-16_ohm_m2": 23.7}, "structure": {"cell": {"a": 9.267, "c": 13.363}, "sites": [["Sr", "6c", 0, 0, 0.3429], ["Zn", "9d", 0.5, 0, 0.5], ["Zn", "18f", 0.3003, 0, 0], ["Zn", "18h", 0.1613, 0.8387, 0.4902], ["In", "6c", 0, 0, 0.1046]], "relaxed_in": "r²SCAN", "starting_structure": "a guess, made by putting other elements into a known structure and scaling its cell"}, "ground_state": {"method": "r²SCAN", "program": "dft", "energy_above_hull_meV_per_atom": 86, "magnetic_order": "none"}, "notes_on_the_results": {"notes": ["The plasma frequency is 4.28 eV in the ab plane and 4.10 along c, with a root mean square of 4.22. On their own k-mesh, these sums have 0.21 states per eV and atom at the Fermi level.", "The resistivity times λ is 21.2 × 10⁻¹⁶ Ω m² in the ab plane and 23.7 along c, with a harmonic mean of 22.0."]}, "run_times": {"this_property": ["r²SCAN single point with band energies, 9 runs (19 atoms, 175 k-points): from 17 s (bands at 81 k-points) to 2.7 min (bands at 1,353 k-points) on 16 vCPUs, summing to 14 min.", "BoltzTraP2, band interpolation and Boltzmann transport, 5 runs (19 atoms): from 4 s (8 bands, 35 irreducible k-points) to 16 s (9 bands, 1,353 irreducible k-points) on 4 vCPUs (AMD EPYC), summing to 40 s.", "Together these used 3.7 vCPU-hours."]}}